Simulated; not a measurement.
{"property": "local vibrational modes of a defect", "host": "wurtzite AlN", "formula": "AlN", "defect": "Ge on a site of Al paired with Si on a site of Al", "symbol": "Ge_Al–Si_Al", "charge": "-2", "space_group_of_the_host": "P6_3mc", "series": ["Local modes of Si on a site of Al paired with another defect, in wurtzite AlN", "Local modes of Ge_Al–Si_Al in wurtzite AlN, by charge", "Local modes of Ge_Al–Si_Al(-2) across hosts"], "method": "Every value is calculated by DFT, and not measured, in the plane-wave PAW program VASP 6.6.1, and is in the meta-GGA r²SCAN unless it's under another method's name. The cell has 160 sites, on the lattice of r²SCAN in our DFT code, with one mean-value k-point, a cutoff of 500 eV and the PAW files Al, Ge_d, N_GW_new and Si. Its charge has a uniform background, and its forces no correction for that. Each run began with a rough one in PBEsol, from neutral atoms, whose mismatch in charge can set off a BRMIX warning there. The form and spin that it starts from were the lowest at this charge in HSE06, in a search of many sites, shapes and spins in our DFT code, on an earlier build, in which this charge is stable for some Fermi levels. That leaves out states whose carrier spreads into the host's bands. Such a search misses a lower form in about 4% of cases. r²SCAN relaxed that start, and moved the light atom (Si#1) by ±0.02 Å along three axes. The other force constants began as the perfect supercell's in r²SCAN, with guessed springs for new bonds. Those that a local mode needs were then calculated, by further moves along it, until at least 95% of it lay along calculated moves. That analysis is by our own code. To compare methods, r²SCAN, the screened hybrid HSE06 and the GGAs PBEsol and RPBE were each set to relax the defect in a cell of 72 sites with one k-point, and to move it there along the highest of those modes, up to three (only the highest of a degenerate set), allowing for a small change in their shape. All keep that one lattice. Each method's own would change its values. There is no dispersion term, spin–orbit coupling, temperature or zero-point expansion of the lattice.", "lab_check": "For modes of heavier atoms, r²SCAN passed a check against 45 measured lines in semiconductors, with none in an oxide. It found no mode for one. Its harmonic values of the rest were 2.0% off on average and 9% at worst, and its changes between defects in one host were 8% off, with the right sign in 269 of the 270 that were over 3%. HSE06 was about 2% off, and PBEsol and RPBE 3 to 4% too low. Over both H and heavier atoms, 45 isotope shifts were 4.6% off. Most of the measured lines were read in abstracts, reviews and tables, and no mode in a gap of the host's bands was among them.", "known_error": "Most defects' modes in such crystals differ by under 3% between this cell and a smaller one. But among those for which the smaller was given up, as here, they differed by up to 15%, and no cell larger than this one was tried. Harder PAW files at 950 eV changed 115 defects' modes by 0.5% on average and 7% at most. Moving every atom changed three defects' by at most 0.2%. A mode near a band's edge can count as local in one cell and not in another, and one can be missed if it's weakly localised, above all in a gap, or if it lies mostly on a displaced neighbour. Under 1,000 cm⁻¹ HSE06's values, which come from its forces, are now and then rough. ", "definitions": "A local mode here lies outside the perfect crystal's phonon bands (over 1% above their top, or in a gap and 2.5% clear of them), and has at least 30% of its kinetic energy on the light atoms and their neighbours. The defect's other atoms may have modes of their own, which are given apart, and only where they were calculated and lie over 2% above the bands. The point group is that of the atoms within about 3 Å of the defect, to 0.05 Å. Modes that it makes degenerate are given as one, at their mean, since the cell's shape and its k-points can split them, and can lower the point group too. Wavenumbers are harmonic unless they're called anharmonic, and are for each element's commonest isotope. Whether a mode shows in infrared absorption or Raman scattering isn't calculated. A light atom's force constants and own wavenumbers are with every other atom held, along its three principal axes, and aren't lines of a spectrum. Its quartiles are those of the wavenumbers among which its kinetic energy along that axis is shared once all atoms move. Inside the host's bands these are rough, since they rest mostly on the perfect crystal's force constants, and are no sharp lines. A small v is a vacancy.", "notes": ["A smaller cell, of 72 sites, was tried first and given up. A light atom's bond came out 0.9% off the search's."], "structure_in_r²SCAN": {"shape": "One Ge lies 0.47 Å from a 4-fold site of Al, with 3 N at 2.10 to 2.50 Å and 2 Al at 2.67 to 2.68 Å. One Si lies on a 4-fold site of Al, with 4 N at 1.65 to 1.81 Å. Those two atoms are 3.63 Å apart. Of the host's other atoms, these have drawn together: N–Al from 3.08 to 1.97 Å.", "point_group": "Cs", "atoms_Å": {"Si#1": "0.000 0.000 0.000", "N#2": "0.318 -0.187 1.611", "N#3": "1.420 0.913 -0.606", "N#4": "-0.087 -1.688 -0.609", "N#5": "-1.495 0.866 -0.554", "N#6": "-1.664 0.959 5.333", "Ge#7": "-1.937 1.135 2.849"}, "largest_force_left_eV/Å": 0.006}, "electrons_in_r²SCAN": {"net_spin_μB": 0, "least_gap_within_one_spin_at_the_k_point_eV": 1.75, "energies_of_other_net_spins_above_it_unrelaxed_with_72_sites_and_one_k_point_eV": {"2 μB": 1.36}}, "top_of_the_host's_phonon_bands_in_r²SCAN": "898 cm⁻¹, from the force constants of a perfect cell of 160 sites. Those lack the long-range field of the longest longitudinal optical waves, which may lie higher, or in a gap. Without that field a gap among the optical bands can also close, and a mode in it then isn't listed.", "local_modes": [{"r²SCAN_wavenumber_cm⁻¹": 1058, "degeneracy": 1, "lies": "18% above the host's phonon bands", "motion": "It mainly stretches N#2–Si#1.", "shares_of_its_kinetic_energy": {"N#2": 0.72, "Si#1": 0.21}, "moves_for_a_longest_of_1": {"Si#1": "-0.08 0.05 -0.37", "N#2": "0.23 -0.14 0.96", "N#3": "0.05 0.03 -0.02", "N#4": "0.00 -0.06 -0.02"}, "changes_of_bonds_with_those_moves": {"Si#1–N#2": 1.38, "Si#1–N#5": -0.19}, "direction_of_Si#1's_move": "14° from the c axis", "isotopes_in_r²SCAN": [{"change": "³⁰Si in place of ²⁸Si at Si#1", "wavenumber_cm⁻¹": 1051, "shift_cm⁻¹": -7.2}, {"change": "¹⁵N in place of ¹⁴N at N#2", "wavenumber_cm⁻¹": 1033, "shift_cm⁻¹": -25.6}], "by_method_with_72_sites_and_one_k_point_cm⁻¹": {"r²SCAN": 1031, "HSE06": 1037, "PBEsol": 1016, "RPBE": 1019}, "methods'_range_as_%_of_their_mean": 2.1}], "light_atoms_in_r²SCAN": [{"atom": "Si#1", "neighbours_Å": {"N#2": 1.652, "N#3": 1.794, "N#4": 1.797, "N#5": 1.815}, "principal_axes": [{"axis": "0.23 -0.14 0.96", "force_constant_eV/Å²": 44.5, "own_wavenumber_cm⁻¹": 658, "quartiles_cm⁻¹": [310, 540, 810]}, {"axis": "0.51 0.86 0.00", "force_constant_eV/Å²": 29.5, "own_wavenumber_cm⁻¹": 535, "quartiles_cm⁻¹": [330, 480, 690]}, {"axis": "0.83 -0.50 -0.27", "force_constant_eV/Å²": 25.2, "own_wavenumber_cm⁻¹": 495, "quartiles_cm⁻¹": [310, 450, 570]}]}], "bonds_by_method_with_72_sites_and_one_k_point_Å": {"Si#1–N#2": {"r²SCAN": 1.664, "HSE06": 1.664, "PBEsol": 1.671, "RPBE": 1.671}}, "host_crystal": {"primitive_cell_Å": ["3.1071 0.0000 0.0000", "-1.5536 2.6908 0.0000", "0.0000 0.0000 4.9789"], "supercell_matrices": {"160 sites": [[-4, 0, 0], [1, -2, 2], [2, 5, 0]], "72 sites": [[-3, -1, -1], [3, 1, -1], [0, -3, 1]]}}, "run_times": ["r²SCAN relaxation, force constants and local modes, in VASP, in the small cell (72 atoms): 1,123 s on 16 vCPUs (AMD EPYC).", "r²SCAN relaxation, force constants and local modes, in VASP, in the main cell (160 atoms): 4,346 s on 16 vCPUs (AMD EPYC).", "r²SCAN relaxation and displacements, in VASP, in the small cell (72 atoms): 840 s on 16 vCPUs (AMD EPYC).", "HSE06 relaxation and displacements, in VASP, in the small cell (72 atoms): 605 s on 16 vCPUs (Intel Xeon).", "PBEsol relaxation and displacements, in VASP, in the small cell (72 atoms): 222 s on 16 vCPUs (AMD EPYC).", "RPBE relaxation and displacements, in VASP, in the small cell (72 atoms): 171 s on 16 vCPUs (Intel Xeon).", "r²SCAN single point at another spin, in VASP, in the small cell (72 atoms): 109 s on 16 vCPUs (AMD EPYC)."]}